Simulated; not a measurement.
{"formula": "CaIr2Zn3", "space_group": "P6/mmm", "property": "plasma frequency and Fermi velocity", "method": {"name": "r²SCAN", "program": "The DFT code and BoltzTraP2 26.3.1", "known_error": "In our tests on 28 metals, its plasma frequencies missed the measured ones by 13% in the median and were mostly too high, most of all in the magnets Fe and FeSn, at 1.7 and 2.6 times the measured."}, "notes": ["BoltzTraP2 interpolated the bands from 168 irreducible k-points. The sums over the Fermi surface are at 300 K, without spin–orbit coupling. The plasma frequency is Drude's, unscreened. All electrons are taken to have one mean free path λ, which isn't calculated. Correlations that make electrons heavier are left out."], "caution": "The crystal's structure or ground state is in some doubt; see the notes after the results.", "values": {"plasma_frequency_eV": 4.29, "rms_fermi_velocity_1e5_m_per_s": 4.79, "resistivity_times_mean_free_path_1e-16_ohm_m2": 15.8, "lowest_plasma_frequency_eV": 2.23, "highest_plasma_frequency_eV": 6.74, "resistivity_times_mean_free_path_along_best_axis_1e-16_ohm_m2": 7.6, "resistivity_times_mean_free_path_along_worst_axis_1e-16_ohm_m2": 34.1}, "structure": {"cell": {"a": 9.284, "c": 4.125}, "sites": [["Ca", "1a", 0, 0, 0], ["Ca", "2d", "1/3", "2/3", 0.5], ["Ir", "6l", 0.1812, 0.3624, 0], ["Zn", "3f", 0.5, 0, 0], ["Zn", "6k", 0.2949, 0, 0.5]], "relaxed_in": "r²SCAN", "starting_structure": "a guess, made by putting other elements into another crystal's structure, and relaxing or resizing it with learned potentials"}, "ground_state": {"method": "r²SCAN", "program": "dft", "energy_above_hull_meV_per_atom": 0, "magnetic_order": "none"}, "notes_on_the_results": {"notes": ["The plasma frequency is 2.23 eV in the ab plane and 6.74 along c, with a root mean square of 4.29. On their own k-mesh, these sums have 0.53 states per eV and atom at the Fermi level.", "The resistivity times λ is 34.1 × 10⁻¹⁶ Ω m² in the ab plane and 7.60 along c, with a harmonic mean of 15.8.", "The remaining notes are on the crystal's structure and ground state.", "Learned potentials relaxed some other structures of this formula and put them higher, and DFT didn't calculate them, so one may still be lower."]}, "run_times": {"this_property": ["r²SCAN single point with band energies, 5 runs (18 atoms, 250 k-points): from 19 s (bands at 30 k-points) to 71 s (bands at 320 k-points) on 16 vCPUs (Intel Xeon), summing to 3.7 min.", "BoltzTraP2, band interpolation and Boltzmann transport, 3 runs (18 atoms, 8 bands): from 5 s (30 irreducible k-points) to 5 s (168 irreducible k-points) on 4 vCPUs (Intel Xeon), summing to 15 s.", "Together these used 60 vCPU-minutes."]}}